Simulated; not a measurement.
{"title": "Cl dissolved in RuTi, between its sites and at its vacancies", "series": ["Cl in intermetallic compounds, at vacancies", "Cl in intermetallic compounds, between the sites", "Light impurities in RuTi, at Ru vacancies", "Light impurities in RuTi, at Ti vacancies", "Light impurities in RuTi, between the sites"], "method": "Plane-wave PAW DFT in VASP 6.6.1, in a neutral periodic cell of the ideal crystal, of fixed size, with no spin–orbit coupling. The supercells have no spin, though PBEsol tested the guest's main structures for a moment. The learned potentials PET-OMat-S 1.0 and PET-MAD-S 1.6 proposed structures and shaped the optimiser's steps, and give none of the values. r²SCAN relaxed them with quicker settings: a coarse 2×2×2 k-mesh, a smearing of 0.2 eV, a cutoff of 400 eV, and softer PAW datasets, some with fewer semicore shells. Those also gave the guest's force constants, by central differences with the host held still. Its final energies are single points at 500 eV, with the recommended or harder datasets, on a 5×5×5 mesh in the coarse mesh's density (Harris's energy), extrapolated from a smearing of 0.1 eV to none. For those each structure was given any symmetry that it had within 0.1 Å, and stretched to those datasets' lattice, which was relaxed at 800 eV. r²SCAN+rVV10, PBEsol and RPBE gave single points at those structures on the coarse mesh, stretched to each one's own lattice (for r²SCAN+rVV10 only to first order, by the pressure), and take r²SCAN's correction for the mesh and its force constants. Each relaxed its own gases and elements.", "search": "Each potential relaxed the guest from starts all over the crystal and within 2.8 Å of each vacancy, and shook the lowest forms. Forms with a neighbour of another element in the vacancy, and the guest at that neighbour's site, were also sought. r²SCAN screened the unlike low ones by single points, and relaxed the likeliest. A lower form can be missed, and the guest meets no other defect or guest. Twenty random cases were searched again, harder and from another seed but with the same potentials. They gave no lower interstitial, and one trap that was 0.04 eV lower. ", "definitions": "A solution energy is that of putting one guest atom in the crystal, in the lowest form found, and is positive where that costs energy. It's static unless it has the zero-point energies, of the guest and the gas alone. At a vacancy the guest may take the empty site or lie beside it, and the removed atom joins its own pure element (hexagonal close-packed Ru; hexagonal close-packed Ti), so those energies are lower in a crystal that is poor in that element, and the sites are not for one equilibrium. A binding energy is that gained when an interstitial guest meets a vacancy that is already there. A solubility is the guests per host atom in equilibrium with 1 bar of each named gas, for an ideal gas and guests that don't meet. Above about −2 it only says how far the guest's activity must fall for the solution to be dilute, and any compound that the guest forms with the host would cap it. Values at a temperature count the guest's own harmonic vibrations and its equivalent places, but not the host's vibrations, expansion, melting or changes of phase, which can be worth a decade or two. A relaxation volume is the defect's swelling of the crystal at a fixed shape: the rise in the cell's pressure times its volume, over the bulk modulus for an even scaling of the perfect crystal. A free crystal's can differ much where the crystal is anisotropic or its atoms shift under pressure, and a small one even in sign. The strain energy is roughly what the even swelling would release, and hasn't been taken off.", "known_errors": "We found no sound measurement for this sort of guest and host, so these values are unchecked. In tests, a still finer mesh moved solution and binding energies by up to 0.07 eV (6%) in eight cases, harder datasets at 600 eV by up to 0.04 eV (1%) in six, and a self-consistent density moved five solution energies by up to 0.03 eV (1%). Seventeen metals' vacancies were within 3% of a second program's. The fine mesh's own correction can be 0.6 eV (20 to 60%), so the other methods, which borrow it, aren't wholly independent. The cell's size wasn't tested. Relaxation volumes come from the coarse mesh, and were up to 12% off for five interstitials, and probably about 20% for copper's vacancy, though one doubtful test gave 50%.", "host": {"name": "RuTi", "structure": "CsCl type", "space_group": "Pm-3m (221)", "r²SCAN lattice constants, Å": [3.072, 3.072, 3.072], "r²SCAN bulk modulus, under a uniform stretch with no relaxation, GPa": 229, "supercell": "108 sites, about 13 Å or more from their images", "formation energy, eV per atom": {"r²SCAN": -0.85, "r²SCAN+rVV10": -0.85, "PBEsol": -0.75, "RPBE": -0.74}, "r²SCAN mean Bader charges, e": {"Ru": -1.43, "Ti": 1.43}}, "forms": {"as an interstitial": {"solution energy, eV": {"from Cl₂ gas": {"static": {"r²SCAN": 5.07, "r²SCAN+rVV10": 5.0, "PBEsol": 4.77, "RPBE": 5.13}, "with zero-point energies": {"r²SCAN": 5.12, "r²SCAN+rVV10": 5.06, "PBEsol": 4.83, "RPBE": 5.19}}, "from HCl, leaving H₂": {"static": {"r²SCAN": 6.04, "r²SCAN+rVV10": 5.97, "PBEsol": 5.71, "RPBE": 6.04}, "with zero-point energies": {"r²SCAN": 6.07, "r²SCAN+rVV10": 5.99, "PBEsol": 5.74, "RPBE": 6.07}}}, "agreement": "r²SCAN, r²SCAN+rVV10, PBEsol and RPBE put the static solution energy from Cl₂ gas from 4.77 to 5.13 eV, a spread of 7% of r²SCAN's value.", "log₁₀ of the solubility in this form": {"under Cl₂": {"100 °C": {"r²SCAN": -73.9, "r²SCAN+rVV10": -73.0, "PBEsol": -69.9, "RPBE": -74.8}, "400 °C": {"r²SCAN": -43.1, "r²SCAN+rVV10": -42.6, "PBEsol": -40.9, "RPBE": -43.6}, "800 °C": {"r²SCAN": -28.8, "r²SCAN+rVV10": -28.5, "PBEsol": -27.4, "RPBE": -29.1}}, "under HCl and H₂": {"100 °C": {"r²SCAN": -87.2, "r²SCAN+rVV10": -86.2, "PBEsol": -82.7, "RPBE": -87.2}, "400 °C": {"r²SCAN": -50.7, "r²SCAN+rVV10": -50.1, "PBEsol": -48.2, "RPBE": -50.7}, "800 °C": {"r²SCAN": -33.7, "r²SCAN+rVV10": -33.3, "PBEsol": -32.1, "RPBE": -33.7}}}, "r²SCAN's lowest form": {"form": "The guest lies 1.53 Å from the nearest site, which is one of Ru.", "guest's nearest atoms' distances, Å": {"Ru": [2.1, 2.1], "Ti": [2.28, 2.28, 2.28, 2.28]}, "guest's Bader charge, e": -0.98, "guest's Bader volume, Å³": 13.2, "quanta of the guest's vibrations, meV": [39, 39, 70], "relaxation volume, Å³": 21.6, "strain energy of the fixed cell, eV": 0.21, "atoms around the guest (x y z from it, Å)": "Ru 0.00 0.00 2.10; Ru 0.00 0.00 -2.10; Ti -1.61 -1.61 0.00; Ti 1.61 1.61 0.00; Ti -1.61 1.61 0.00; Ti 1.61 -1.61 0.00; Ru -3.09 0.00 -1.58; Ru 0.00 -3.09 -1.58; Ru -3.09 0.00 1.58; Ru 0.00 -3.09 1.58; Ru 0.00 3.09 -1.58; Ru 3.09 0.00 -1.58; Ru 0.00 3.09 1.58; Ru 3.09 0.00 1.58"}}, "at the Ru vacancy": {"lone vacancy's formation energy, eV": {"r²SCAN": 2.87, "r²SCAN+rVV10": 2.99, "PBEsol": 2.7, "RPBE": 2.5}, "solution energy, with the making of the vacancy, eV": {"from Cl₂ gas": {"static": {"r²SCAN": 3.34, "r²SCAN+rVV10": 3.23, "PBEsol": 2.86, "RPBE": 3.37}, "with zero-point energies": {"r²SCAN": 3.37, "r²SCAN+rVV10": 3.26, "PBEsol": 2.89, "RPBE": 3.4}}, "from HCl, leaving H₂": {"static": {"r²SCAN": 4.31, "r²SCAN+rVV10": 4.19, "PBEsol": 3.8, "RPBE": 4.28}, "with zero-point energies": {"r²SCAN": 4.32, "r²SCAN+rVV10": 4.19, "PBEsol": 3.8, "RPBE": 4.28}}}, "binding energy, eV": {"static": {"r²SCAN": 4.6, "r²SCAN+rVV10": 4.77, "PBEsol": 4.61, "RPBE": 4.26}, "with zero-point energies": {"r²SCAN": 4.62, "r²SCAN+rVV10": 4.79, "PBEsol": 4.64, "RPBE": 4.28}}, "agreement": "r²SCAN, r²SCAN+rVV10, PBEsol and RPBE put the static binding energy from 4.26 to 4.77 eV, a spread of 11% of r²SCAN's value.", "log₁₀ of the vacancies per host atom that would trap half of the guests": {"100 °C": {"r²SCAN": -63.3, "r²SCAN+rVV10": -65.5, "PBEsol": -63.5, "RPBE": -58.7}, "400 °C": {"r²SCAN": -35.5, "r²SCAN+rVV10": -36.8, "PBEsol": -35.6, "RPBE": -33.0}, "800 °C": {"r²SCAN": -22.7, "r²SCAN+rVV10": -23.5, "PBEsol": -22.7, "RPBE": -21.1}}, "in r²SCAN": {"form": "The guest lies 0.84 Å from the nearest site, which is one of Ru. Site with no atom of its own within 0.7 Å: Ru (0.8 Å from the guest).", "guest's nearest atoms' distances, Å": {"Ti": [2.35, 2.35, 2.35, 2.35], "Ru": [2.38]}, "guest's Bader charge, e": -0.91, "guest's Bader volume, Å³": 15.8, "quanta of the guest's vibrations, meV": [29, 35, 35], "relaxation volume, Å³": 6.7, "strain energy of the fixed cell, eV": 0.02, "atoms around the guest (x y z from it, Å)": "Ti -1.59 -1.59 -0.68; Ti 1.59 1.59 -0.68; Ti -1.59 1.59 -0.68; Ti 1.59 -1.59 -0.68; Ru 0.00 0.00 -2.38; Ti -1.52 1.52 2.36; Ti 1.52 -1.52 2.36; Ti -1.52 -1.52 2.36; Ti 1.52 1.52 2.36; Ru -3.13 0.00 0.87; Ru 0.00 -3.13 0.87; Ru 0.00 3.13 0.87; Ru 3.13 0.00 0.87"}}, "at the Ti vacancy": {"lone vacancy's formation energy, eV": {"r²SCAN": 3.86, "r²SCAN+rVV10": 4.02, "PBEsol": 3.63, "RPBE": 3.35}, "solution energy, with the making of the vacancy, eV": {"from Cl₂ gas": {"static": {"r²SCAN": 4.71, "r²SCAN+rVV10": 4.58, "PBEsol": 4.24, "RPBE": 4.71}, "with zero-point energies": {"r²SCAN": 4.73, "r²SCAN+rVV10": 4.59, "PBEsol": 4.26, "RPBE": 4.73}}, "from HCl, leaving H₂": {"static": {"r²SCAN": 5.69, "r²SCAN+rVV10": 5.54, "PBEsol": 5.18, "RPBE": 5.62}, "with zero-point energies": {"r²SCAN": 5.67, "r²SCAN+rVV10": 5.53, "PBEsol": 5.16, "RPBE": 5.61}}}, "binding energy, eV": {"static": {"r²SCAN": 4.21, "r²SCAN+rVV10": 4.44, "PBEsol": 4.16, "RPBE": 3.77}, "with zero-point energies": {"r²SCAN": 4.26, "r²SCAN+rVV10": 4.48, "PBEsol": 4.2, "RPBE": 3.81}}, "agreement": "r²SCAN, r²SCAN+rVV10, PBEsol and RPBE put the static binding energy from 3.77 to 4.44 eV, a spread of 16% of r²SCAN's value.", "log₁₀ of the vacancies per host atom that would trap half of the guests": {"100 °C": {"r²SCAN": -58.7, "r²SCAN+rVV10": -61.7, "PBEsol": -57.9, "RPBE": -52.6}, "400 °C": {"r²SCAN": -33.2, "r²SCAN+rVV10": -34.9, "PBEsol": -32.8, "RPBE": -29.9}, "800 °C": {"r²SCAN": -21.4, "r²SCAN+rVV10": -22.5, "PBEsol": -21.2, "RPBE": -19.3}}, "in r²SCAN": {"form": "The guest is on a site of Ti, 0.4 Å from its centre.", "guest's nearest atoms' distances, Å": {"Ru": [2.46, 2.46, 2.46, 2.46, 2.95, 2.95, 2.95, 2.95], "Ti": [2.74, 3.12, 3.12, 3.12, 3.12]}, "guest's Bader charge, e": -0.6, "guest's Bader volume, Å³": 14.6, "quanta of the guest's vibrations, meV": [20, 22, 22], "relaxation volume, Å³": 2.1, "strain energy of the fixed cell, eV": 0.0, "atoms around the guest (x y z from it, Å)": "Ru 1.54 -1.13 -1.54; Ru -1.54 -1.13 -1.54; Ru 1.54 -1.13 1.54; Ru -1.54 -1.13 1.54; Ti 0.00 -2.74 0.00; Ru -1.56 1.96 -1.56; Ru 1.56 1.96 1.56; Ru -1.56 1.96 1.56; Ru 1.56 1.96 -1.56; Ti 0.00 0.44 3.09; Ti -3.09 0.44 0.00; Ti 0.00 0.44 -3.09; Ti 3.09 0.44 0.00; Ti 0.00 3.45 0.00"}}}, "run_times": ["a perfect crystal, relaxed in r²SCAN in VASP, 4 runs (2 atoms): 64 to 251 s each on 32 vCPUs (AMD EPYC).", "a perfect crystal, relaxed in PBEsol in VASP, 3 runs (2 atoms): 33 to 151 s each on 32 vCPUs (AMD EPYC, Intel Xeon).", "a perfect crystal, relaxed in RPBE in VASP, 3 runs (2 atoms): 52 to 138 s each on 32 vCPUs (AMD EPYC).", "a perfect crystal, relaxed in r²SCAN+rVV10 in VASP, 3 runs (2 atoms): 94 to 262 s each on 32 vCPUs (AMD EPYC, Intel Xeon).", "a reference gas, relaxed in r²SCAN in VASP, with its vibrations, 3 runs (2 atoms): 197 to 272 s each on 16 vCPUs (AMD EPYC).", "a reference gas, relaxed in PBEsol in VASP, with its vibrations, 3 runs (2 atoms): 118 to 195 s each on 16 vCPUs (AMD EPYC).", "a reference gas, relaxed in RPBE in VASP, with its vibrations, 3 runs (2 atoms): 90 to 118 s each on 16 vCPUs (AMD EPYC).", "a reference gas, relaxed in r²SCAN+rVV10 in VASP, with its vibrations, 3 runs (2 atoms): 550 to 918 s each on 16 vCPUs (AMD EPYC).", "single points in r²SCAN and r²SCAN+rVV10 in VASP, with Bader charges by critic2, and r²SCAN's levels on the fine mesh, 7 runs (107 to 109 atoms): 3,050 to 7,681 s each on 32 vCPUs (AMD EPYC, Intel Xeon).", "a PBEsol single point in VASP, on the coarse mesh, 7 runs (107 to 109 atoms): 1,039 to 1,558 s each on 16 vCPUs (AMD EPYC, Intel Xeon).", "a RPBE single point in VASP, on the coarse mesh, 7 runs (107 to 109 atoms): 997 to 1,973 s each on 16 vCPUs (AMD EPYC, Intel Xeon).", "a search for forms and paths with the learned potential PET-OMat-S 1.0, which only proposes structures (109 atoms): 292 s on 8 vCPUs (AMD EPYC).", "a search for forms and paths with the learned potential PET-MAD-S 1.6, which only proposes structures (109 atoms): 322 s on 8 vCPUs (Intel Xeon).", "the choice of the next runs, with any further paths from the learned potential PET-OMat-S 1.0, 4 runs: 2 to 4 s each on 4 vCPUs (AMD EPYC, Intel Xeon).", "a r²SCAN single point in VASP, to screen a proposed structure, 12 runs (107 to 109 atoms): 920 to 1,645 s each on 16 vCPUs (AMD EPYC, Intel Xeon).", "a r²SCAN relaxation in VASP, with the guest's force constants, 3 runs (108 to 109 atoms): 2,782 to 3,148 s each on 32 vCPUs (AMD EPYC, Intel Xeon).", "a r²SCAN search for a saddle in VASP, with the guest's force constants and a descent to its ends (109 atoms): 6,199 s on 32 vCPUs (AMD EPYC).", "PBEsol single points in VASP, with and without spin, 4 runs (108 to 109 atoms): 2,034 to 3,457 s each on 16 vCPUs (AMD EPYC, Intel Xeon).", "a search for single sites' forms with the learned potential PET-MAD-S 1.6, which only proposes structures, 2 runs (107 atoms): 263 to 412 s each on 4 vCPUs (AMD EPYC).", "a search for single sites' forms with the learned potential PET-OMat-S 1.0, which only proposes structures, 2 runs (107 atoms): 197 to 323 s each on 4 vCPUs (AMD EPYC).", "a r²SCAN relaxation in VASP, 2 runs (107 atoms): 891 to 994 s each on 32 vCPUs (Intel Xeon).", "a search for the guest's forms at a vacancy with the learned potential PET-OMat-S 1.0, which only proposes structures, 4 runs (108 atoms): 93 to 142 s each on 8 vCPUs (AMD EPYC, Intel Xeon).", "a search for the guest's forms at a vacancy with the learned potential PET-MAD-S 1.6, which only proposes structures, 2 runs (108 atoms): 151 to 193 s each on 8 vCPUs (Intel Xeon)."]}